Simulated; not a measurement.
{"material": "amorphous Si₆₅Al₂₉Ti₆ oxide", "family": "silicate, aluminate and oxynitride glasses", "design": {"Al": 29, "Mg": 0, "Sr": 0, "La": 0, "Y": 0, "Sc": 0, "Ta": 0, "Ti": 6, "nitrogen": 0}, "nominal_atomic_percent": {"Si": 22.77, "Al": 10.16, "Ti": 2.1, "O": 64.97}, "method": "One small cell of this glass, which a learned potential quenched from the melt. r²SCAN in the DFT code relaxed the atoms without spin, in a cell whose volume the potential had set, and HSE06 was run on the result. A gap lies between a cell's highest filled and lowest empty levels at Γ, so tail and defect states count. The formation energy is from the elements' crystals and O₂ and N₂ molecules, with no correction. The quench is many orders of magnitude faster than any real melt's, and the glass has no hydrogen or pores, so a deposited film may be denser or lighter. This composition may crystallise or unmix when it is really melted.", "check_against_measurements": "None of these values has been checked against measurements.", "atoms_in_the_cell": {"Al": 8, "O": 52, "Si": 18, "Ti": 2}, "shows_crystalline_order": false, "formation_energy_ev_per_atom": -2.962, "r2scan_gap_ev": 2.264, "hse06_gap_ev": 3.626, "relaxation": {"converged": true, "steps": 6, "energy_change_ev": -0.143, "largest_force_left_ev_per_angstrom": 0.058}, "structure_from_the_learned_potential": {"cubic_cell_side_angstrom": 10.5, "positions_angstrom": {"Al": [[0.718, 8.036, 0.109], [8.332, 1.576, 9.01], [0.543, 3.514, 6.07], [3.144, 5.329, 6.74], [8.402, 8.533, 9.965], [8.1, 6.744, 7.359], [1.005, 1.409, 3.206], [7.666, 4.174, 1.932]], "O": [[3.466, 6.609, 7.845], [8.782, 4.841, 0.797], [9.791, 2.266, 9.639], [7.596, 2.473, 2.241], [8.266, 5.641, 8.691], [4.211, 1.989, 0.234], [8.65, 10.303, 9.036], [6.755, 1.999, 9.609], [3.994, 6.158, 5.355], [9.859, 1.304, 2.834], [2.657, 0.392, 6.684], [8.92, 8.173, 8.022], [5.006, 8.386, 1.558], [7.619, 10.36, 3.026], [0.488, 9.223, 9.313], [7.81, 4.891, 3.569], [10.358, 5.373, 3.914], [2.46, 5.316, 3.506], [0.894, 3.013, 7.656], [1.494, 5.123, 5.885], [2.184, 1.942, 2.098], [8.793, 9.198, 1.027], [9.655, 7.126, 10.344], [8.035, 1.651, 4.733], [4.387, 5.969, 10.308], [4.821, 6.095, 2.698], [8.741, 6.289, 5.805], [10.388, 10.158, 6.831], [1.082, 8.528, 1.776], [8.363, 1.953, 7.308], [4.182, 8.437, 9.556], [6.162, 4.553, 1.18], [4.801, 9.5, 6.63], [5.244, 8.124, 4.292], [6.447, 7.158, 6.866], [4.8, 1.572, 5.77], [1.26, 10.179, 3.973], [1.994, 7.02, 10.082], [4.614, 3.844, 4.283], [4.009, 3.852, 6.818], [4.635, 1.029, 8.359], [7.26, 7.727, 2.702], [1.022, 2.129, 4.967], [9.268, 3.775, 5.61], [6.599, 3.506, 6.009], [0.141, 4.792, 9.444], [3.501, 4.119, 1.442], [1.322, 7.563, 4.339], [6.751, 8.043, 10.019], [1.84, 2.933, 10.148], [9.587, 8.663, 3.516], [5.626, 10.375, 0.028]], "Si": [[4.719, 5.092, 1.095], [5.341, 1.289, 9.81], [1.269, 5.94, 4.393], [0.69, 8.704, 3.306], [4.285, 0.507, 6.896], [5.017, 3.181, 5.754], [8.28, 1.36, 3.133], [0.512, 3.214, 9.241], [8.32, 8.992, 2.526], [4.006, 5.292, 3.949], [3.44, 6.999, 9.446], [9.858, 9.513, 8.222], [9.274, 5.534, 9.953], [8.903, 5.207, 4.662], [2.894, 2.699, 0.853], [5.655, 7.668, 2.823], [7.993, 2.66, 5.961], [5.434, 8.795, 0.018]], "Ti": [[1.158, 0.407, 5.797], [5.035, 7.787, 6.103]]}}, "structure_relaxed_by_dft": {"cubic_cell_side_angstrom": 10.5, "positions_angstrom": {"Al": [[0.699, 8.041, 0.128], [8.33, 1.595, 9.037], [0.526, 3.514, 6.087], [3.162, 5.326, 6.756], [8.391, 8.51, 10.001], [8.112, 6.762, 7.318], [0.988, 1.418, 3.202], [7.68, 4.124, 1.865]], "O": [[3.432, 6.607, 7.868], [8.798, 4.796, 0.734], [9.783, 2.29, 9.674], [7.606, 2.426, 2.19], [8.278, 5.651, 8.637], [4.207, 2.011, 0.243], [8.645, 10.307, 9.053], [6.742, 2.001, 9.618], [4.007, 6.154, 5.367], [9.854, 1.277, 2.838], [2.671, 0.37, 6.664], [8.939, 8.186, 7.992], [4.991, 8.36, 1.543], [7.603, 10.352, 3.028], [0.48, 9.224, 9.323], [7.849, 4.843, 3.514], [10.377, 5.339, 3.907], [2.47, 5.328, 3.516], [0.898, 2.978, 7.654], [1.502, 5.127, 5.901], [2.187, 1.955, 2.114], [8.814, 9.179, 1.048], [9.65, 7.116, 10.326], [8.046, 1.675, 4.725], [4.394, 5.995, 10.314], [4.847, 6.08, 2.696], [8.716, 6.305, 5.741], [10.4, 10.204, 6.852], [1.084, 8.533, 1.808], [8.388, 1.972, 7.322], [4.162, 8.449, 9.543], [6.158, 4.517, 1.134], [4.823, 9.505, 6.644], [5.233, 8.127, 4.284], [6.432, 7.183, 6.833], [4.819, 1.573, 5.782], [1.243, 10.182, 4.02], [1.988, 7.017, 10.118], [4.636, 3.855, 4.295], [4.022, 3.85, 6.837], [4.622, 1.029, 8.372], [7.261, 7.725, 2.698], [1.002, 2.135, 4.979], [9.268, 3.796, 5.625], [6.607, 3.503, 6.022], [0.149, 4.801, 9.373], [3.487, 4.139, 1.43], [1.308, 7.556, 4.366], [6.739, 8.049, 10.012], [1.834, 2.949, 10.158], [9.577, 8.658, 3.541], [5.613, 10.375, 0.05]], "Si": [[4.729, 5.087, 1.075], [5.334, 1.289, 9.832], [1.269, 5.936, 4.404], [0.675, 8.703, 3.332], [4.306, 0.511, 6.908], [5.031, 3.187, 5.77], [8.267, 1.345, 3.133], [0.506, 3.216, 9.246], [8.319, 8.99, 2.54], [4.025, 5.3, 3.951], [3.419, 7.011, 9.468], [9.845, 9.532, 8.238], [9.281, 5.53, 9.907], [8.903, 5.196, 4.626], [2.886, 2.707, 0.859], [5.66, 7.673, 2.813], [8.0, 2.658, 5.973], [5.418, 8.797, 0.006]], "Ti": [[1.156, 0.429, 5.823], [5.026, 7.796, 6.091]]}}, "run_times": ["a learned potential's quench at 7 K/ps in LAMMPS, 4 melts to a run, 4 runs (397 to 402 atoms): 3,678 to 3,863 s each on 4 vCPUs (AMD EPYC).", "a learned potential's quench of 6 small cells in LAMMPS (80 atoms): 198 s on 4 vCPUs (AMD EPYC).", "r²SCAN relaxation, 6 runs (80 atoms): 28 to 82 s each on 16 vCPUs (AMD EPYC, Intel Xeon).", "r²SCAN single point, 6 runs (80 atoms): 6 to 51 s each on 16 vCPUs (AMD EPYC, Intel Xeon).", "HSE06 single point, 6 runs (80 atoms): 12 to 36 s each on 16 vCPUs (AMD EPYC, Intel Xeon)."]}